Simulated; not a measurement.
{"formula": "Sc4IrCu3", "space_group": "R-3m", "property": "Bader charges", "method": {"name": "r²SCAN, with Bader's analysis of the density", "program": "our DFT code", "known_error": "In our tests on over 100 crystals, our DFT code's and VASP's mean charges of an element differed by 0.01 e in the median, and by about 0.3 e at most, in perchlorates, where our DFT code's match a calculation with all the electrons."}, "notes": ["Sites are numbered by element in the order of the structure's list, and are given only where an element's atoms differ by 0.05 e or more.", "A Bader charge is not an oxidation state: in a salt it's usually smaller, and in an alloy it also counts how the atoms share the space.", "Our own script averages the atoms' charges, and gives any maximum of the density on a bond between two like atoms of a non-metal or metalloid to those atoms.", "Electrons between the atoms, as in an electride, count as an atom's unless the density has a maximum there.", "The values leave out spin–orbit coupling."], "caution": "The crystal's structure or ground state is in some doubt; see the notes after the results.", "structure": {"cell": {"a": 4.566, "c": 22.402}, "sites": [["Sc", "6c", 0, 0, 0.1238], ["Sc", "6c", 0, 0, 0.3741], ["Ir", "3a", 0, 0, 0], ["Cu", "3b", 0, 0, 0.5], ["Cu", "6c", 0, 0, 0.2503]], "relaxed_in": "r²SCAN", "starting_structure": "a guess, made by putting other elements into another crystal's structure, and relaxing or resizing it with learned potentials"}, "values": {"mean_charges_e": {"Sc": 1.54, "Ir": -2.38, "Cu": -1.26}, "charges_of_unlike_sites_e": {"Cu1": -1.44, "Cu2": -1.17}, "mean_basin_volumes_Å3": {"Sc": 11.0, "Ir": 28.5, "Cu": 20.8}}, "ground_state": {"method": "r²SCAN", "program": "our DFT code", "energy_above_hull_meV_per_atom": 0, "magnetic_order": "none"}, "notes_on_the_results": {"notes": ["The remaining notes are on the crystal's structure and ground state.", "Learned potentials relaxed some other structures of this formula and put them higher, and DFT didn't calculate them, so one may still be lower."]}, "run_times": {"this_property": ["Our DFT code, r²SCAN single point with Bader charges (8 atoms, 864 k-points): 27 s on 4 vCPUs (AMD EPYC)."]}}